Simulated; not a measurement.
{"property": "nucleation of a metal on a surface: a small cluster, flat against heaped", "metal": "Ru", "atoms": 6, "substrate": "bare monoclinic ZrO₂(-111)", "series": ["Ru clusters on bare monoclinic ZrO₂(-111), by the number of atoms", "Clusters of 6 atoms on bare monoclinic ZrO₂(-111), by the metal", "Clusters of 6 Ru atoms, by the substrate"], "slab": "The slab was cut from the bulk crystal, with 3 trilayers, of which the lowest is held. Its back is bare and relaxed. Its cell has 108 atoms.", "method": "Plane-wave PAW DFT, with a dipole correction, a 2×2 k-mesh and 0.03 eV of Gaussian smearing, from which the energies are extrapolated to none. r²SCAN+rVV10 (cutoff 570 eV) chose the structures. PBEsol (510 eV) and rev-vdW-DF2 (510 eV) relaxed those again wherever they give a value, with no wider search. All are on r²SCAN+rVV10's lattice. HSE06+D3(BJ) (510 eV) gives single points on r²SCAN+rVV10's structures. In the DFT code each final energy had a search for lower electronic states with collinear spins, which doesn't try every magnetic order. There is no spin–orbit, zero-point or thermal term, and no vibrations were calculated. The free atom is in each method's lowest state, which needn't be the real atom's.", "search": "The learned potentials PET-MAD-S v1.6.0 and PET-OMat-S v1.0.0 (with D3) and a third one relaxed 530 random, grown and altered starts, and any that split or came within 4.3 Å of its periodic image was dropped. r²SCAN+rVV10 at 450 eV on a 1×1 k-mesh shifted off Γ began to relax 25 of their low structures, and went on with 9, of which 4 had the full settings. A potential also chose some of the relaxations' steps, but every structure here ends on DFT's own forces (at most 0.06 eV/Å, or 0.08 in the other relaxed methods).", "definitions": "A cluster is heaped if an atom sits on top of others, or stands over 1.2 Å above one and clearly further from the slab, so an upright one counts. Any other is called flat, and can be tilted, puckered or even three-dimensional. Either may be a saddle. One under which a bond of the slab has parted counts apart, as reacted. Reactions, alloying and defects weren't searched for. But for their difference, the energies are of the lower of flat and heaped, and a positive binding is a gain.", "known_errors": "This method missed our own marks against measurements. In r²SCAN+rVV10, dimers' binding on metals had a median error of 47% (0.09 eV; always guessing the measured median gives 34%), too strong in 6 of 14, with the right sign in 10 of 11 changes over 0.1 eV. Lone atoms' binding, nearly all on metals, had a median error of 26% (0.53 eV; always guessing the measured median gives 15%), too strong in 21 of 26, with the right sign in 48 of 62 changes over 0.1 eV. Whether the flat cluster of six is the lower gave the observed wetting in 50 of 59 pairs, and wrongly said 'wets' in 9 and 'does not wet' in 0, while guessing that metals alone are wetted gets 50. No nitride, silica or passivated face was among these. A search of twice the effort from another seed, on 25 random pairs of this sort, ended over 0.1 eV lower for 8 of 129 structures and as much higher for 1 (by at most 1.2 eV, or 11% of that one's binding against free atoms). It found 6 forms that the first hadn't, and missed 3. With a denser mesh (and a metal one layer thicker) or a wider sheet, the binding per atom of 12 clusters of four against free atoms moved by at most 0.09 eV (2%). Heaped less flat moved by at most 0.11 eV (10% of its mean size), but for one case whose new search missed the lowest heap, by 2.0 eV.", "doubts": ["Some of these results are doubtful; see the notes after them."], "note": "Its flat form's atoms differ in height by 0.8 Å, so that form isn't a level layer.", "energies_eV": {"heaped less flat, for the whole cluster (positive if flat is lower)": {"r²SCAN+rVV10": -1.58, "PBEsol": -1.99, "rev-vdW-DF2": -1.86, "HSE06+D3(BJ)": -0.9}, "binding per atom, against lone adatoms": {"r²SCAN+rVV10": 1.69, "PBEsol": 1.77, "rev-vdW-DF2": 1.75, "HSE06+D3(BJ)": 1.4}, "binding of the last atom, against a lone adatom": {"r²SCAN+rVV10": 2.12, "PBEsol": 2.62, "rev-vdW-DF2": 2.51}, "energy per atom over the bulk metal": {"r²SCAN+rVV10": 2.34, "PBEsol": 2.39, "rev-vdW-DF2": 2.27}, "binding per atom, against free atoms": {"r²SCAN+rVV10": 4.33, "PBEsol": 5.38, "rev-vdW-DF2": 4.89, "HSE06+D3(BJ)": 3.67}, "binding against two clusters, of 4 and 2 atoms": {"r²SCAN+rVV10": 3.15, "PBEsol": 4.14, "rev-vdW-DF2": 3.86, "HSE06+D3(BJ)": 2.05}, "binding against two clusters, of 3 and 3 atoms": {"r²SCAN+rVV10": 3.7, "PBEsol": 4.41, "rev-vdW-DF2": 4.22}}, "agreement_on_the_sign": {"heaped less flat, for the whole cluster (positive if flat is lower)": "all 4 methods agree", "binding per atom, against lone adatoms": "all 4 methods agree"}, "structures_in_r²SCAN+rVV10": {"surface_cell_ang": [[11.97, 0.0], [-4.98, 11.11]], "flat": {"shape": "planar", "raised_atoms": 0, "distances_between_neighbours_ang": [2.25, 2.28, 2.3, 2.34, 2.43, 2.44, 2.47, 2.7, 3.18], "each_atom's_nearest_in_the_slab_ang": ["O 2.02", "Zr 2.84, O 3.26", "O 2.12, O 2.32", "O 2.07", "O 2.09", "O 2.02"], "heights_over_the_clean_slab's_highest_atom_but_H_ang": [1.18, 1.39, 0.82, 1.46, 1.24, 1.61], "largest_move_of_a_slab_atom_but_H_ang": 0.41, "bader_charge_e": 0.46, "atoms'_Hirshfeld_moments_muB": [0.4, 0.4, 1.1, -1.1, 0.3, 0.7], "moment_of_the_cell_muB": 2.0, "highest_filled_and_lowest_empty_level_on_the_mesh_from_the_vacuum_eV": [-4.58, -3.81], "binding_within_the_cluster_lifted_off_and_frozen_eV": 16.65, "binding_of_that_frozen_cluster_to_the_slab_eV": 7.76, "distance_to_its_periodic_image_ang": 7.9, "atoms_from_its_middle_ang": ["Ru 0.59 -0.54 -0.11", "Ru -1.17 0.98 0.10", "Ru -1.98 -1.29 -0.46", "Ru 0.41 2.62 0.18", "Ru -0.06 -2.74 -0.05", "Ru 2.20 0.98 0.33"], "nearest_slab_atoms_ang": ["O 3.48 0.76 -1.21", "O 0.83 -0.37 -2.10", "O 0.58 3.71 -1.57", "O -0.17 -4.19 -1.55", "O -3.06 -2.95 -1.22", "O -3.30 -0.47 -2.18", "Zr 1.76 1.69 -2.17", "Zr -1.31 0.12 -2.60", "Zr 1.19 -2.46 -2.38", "O -0.88 -1.97 -3.23", "Zr -4.65 -2.12 -2.22", "O -2.58 1.91 -2.75"]}, "heaped": {"shape": "three-dimensional", "raised_atoms": 2, "distances_between_neighbours_ang": [2.26, 2.28, 2.31, 2.34, 2.34, 2.37, 2.38, 2.38, 2.49, 3.26, 3.28, 3.28, 3.29, 3.29], "each_atom's_nearest_in_the_slab_ang": ["O 2.13", "O 2.16", "O 3.66", "O 4.40", "O 2.10", "O 2.06"], "heights_over_the_clean_slab's_highest_atom_but_H_ang": [0.9, 0.96, 3.04, 3.1, 1.21, 1.19], "largest_move_of_a_slab_atom_but_H_ang": 0.42, "bader_charge_e": 0.38, "atoms'_Hirshfeld_moments_muB": [-0.1, -0.5, 0.4, 0.8, -0.5, -0.1], "moment_of_the_cell_muB": 0.0, "highest_filled_and_lowest_empty_level_on_the_mesh_from_the_vacuum_eV": [-3.75, -3.25], "binding_within_the_cluster_lifted_off_and_frozen_eV": 19.0, "binding_of_that_frozen_cluster_to_the_slab_eV": 6.99, "distance_to_its_periodic_image_ang": 9.3, "atoms_from_its_middle_ang": ["Ru -1.12 1.09 -0.84", "Ru -1.15 -1.22 -0.77", "Ru -0.18 1.14 1.31", "Ru -0.10 -1.11 1.37", "Ru 1.32 -1.09 -0.53", "Ru 1.24 1.19 -0.54"], "nearest_slab_atoms_ang": ["O 2.08 2.38 -2.00", "O 2.26 -1.71 -2.30", "O -1.07 3.04 -1.69", "O -1.84 -1.69 -2.77", "O -1.15 0.74 -3.27", "Zr 0.18 -1.12 -3.05", "Zr 0.21 2.30 -3.20", "Zr 3.32 0.31 -2.57", "Zr -3.11 0.08 -2.90", "O -3.70 2.18 -2.27", "O -1.56 -4.20 -1.72", "O 1.41 0.45 -3.81"]}}, "states_in_HSE06+D3(BJ)": {"flat": {"moment_of_the_cell_muB": 2.0, "highest_filled_and_lowest_empty_level_on_the_mesh_from_the_vacuum_eV": [-4.71, -3.25]}, "heaped": {"moment_of_the_cell_muB": 0.0, "highest_filled_and_lowest_empty_level_on_the_mesh_from_the_vacuum_eV": [-4.02, -2.87]}, "clean slab": {"band_edges_from_the_vacuum_on_a_2x2_mesh_through_Gamma_eV": [-7.54, -2.34]}, "D3's_part_of_heaped_less_flat_which_can_jump_with_coordination_eV": 0.64}, "lone_adatom": {"binding_against_the_free_atom_eV": {"r²SCAN+rVV10": 2.65, "PBEsol": 3.61, "rev-vdW-DF2": 3.14, "HSE06+D3(BJ)": 2.26}, "in_r²SCAN+rVV10": {"each_atom's_nearest_in_the_slab_ang": ["O 2.00, O 2.07"], "heights_over_the_clean_slab's_highest_atom_but_H_ang": [0.22], "largest_move_of_a_slab_atom_but_H_ang": 0.65, "bader_charge_e": 0.19, "atoms'_Hirshfeld_moments_muB": [0.0], "moment_of_the_cell_muB": 0.0, "highest_filled_and_lowest_empty_level_on_the_mesh_from_the_vacuum_eV": [-4.52, -2.83]}}, "free_atom's_unpaired_electrons": {"r²SCAN+rVV10": 4.0, "PBEsol": 4.0, "rev-vdW-DF2": 4.0, "HSE06+D3(BJ)": 4.0}, "bulk_metal_cohesive_energy_eV": {"r²SCAN+rVV10": 6.67, "PBEsol": 7.77, "rev-vdW-DF2": 7.16}, "clean_slab_in_r²SCAN+rVV10": {"band_edges_from_the_vacuum_on_a_2x2_mesh_through_Gamma_eV": [-6.85, -2.73]}, "other_runs": "Those of the lone adatom, the clean slab and the other references are in this pair's record of two atoms, and each smaller cluster's in its own.", "notes_on_the_results": {"doubts": ["With 1 Ru a reacted structure lies lower in r²SCAN+rVV10, so the intact ones that the energies use are only metastable.", "The program questioned the state or energy of the lone adatom in HSE06+D3(BJ) (dispersion_reference_change), the flat cluster in HSE06+D3(BJ) (unconfirmed_state), the heaped cluster in r²SCAN+rVV10 (unconfirmed_state) and the heaped cluster in HSE06+D3(BJ) (unconfirmed_state)."]}, "run_times": ["relaxations with a learned potential, and not DFT, 5 runs (114 atoms): 2 to 26 s each on one shared H100.", "search for a cluster's structures on the learned potential PET-MAD-S v1.6.0 (114 atoms): 989 s on 8 vCPUs (Intel Xeon).", "search for a cluster's structures on the learned potential PET-OMat-S v1.0.0 (114 atoms): 930 s on 8 vCPUs (AMD EPYC).", "r²SCAN+rVV10 points of a first look at a cluster, in the DFT code, 10 runs (114 atoms): 558 to 1,375 s each on 8 vCPUs (AMD EPYC, AMD EPYC 9755, Intel Xeon).", "r²SCAN+rVV10 points of a first look at a cluster (first steps chosen on PET-OMat-S v1.0.0, corrected to them), in the DFT code, 7 runs (114 atoms): 589 to 2,470 s each on 8 vCPUs (AMD EPYC, AMD EPYC 9755, Intel Xeon).", "r²SCAN+rVV10 points of a first look at a cluster (first steps chosen on PET-MAD-S v1.6.0, corrected to them), in the DFT code, 8 runs (114 atoms): 459 to 2,869 s each on 8 vCPUs (AMD EPYC, AMD EPYC 9755, Intel Xeon).", "r²SCAN+rVV10 points that relax a cluster (first steps chosen on PET-MAD-S v1.6.0, corrected to them), in the DFT code, 4 runs (114 atoms): 262 to 861 s each on 8 vCPUs (AMD EPYC, Intel Xeon).", "r²SCAN+rVV10 points that relax a cluster, in the DFT code, 3 runs (114 atoms): 542 to 1,317 s each on 8 vCPUs (AMD EPYC, Intel Xeon).", "r²SCAN+rVV10 points that relax a cluster (first steps chosen on PET-OMat-S v1.0.0, corrected to them), in the DFT code, 2 runs (114 atoms): 232 to 588 s each on 8 vCPUs (AMD EPYC).", "r²SCAN+rVV10 points that relax a cluster, with the search for lower states (first steps chosen on PET-MAD-S v1.6.0, corrected to them), in the DFT code, 3 runs (114 atoms): 1,340 to 3,607 s each on 16 vCPUs (AMD EPYC).", "r²SCAN+rVV10 points that relax a cluster, with the search for lower states, in the DFT code (114 atoms): 3,849 s on 16 vCPUs (AMD EPYC).", "PBEsol points that relax a cluster, with the search for lower states (first steps chosen on PET-MAD-S v1.6.0, corrected to them), in the DFT code, 2 runs (114 atoms): 697 to 2,769 s each on 16 vCPUs (Intel Xeon).", "rev-vdW-DF2 points that relax a cluster, with the search for lower states (first steps chosen on PET-MAD-S v1.6.0, corrected to them), in the DFT code, 2 runs (114 atoms): 819 to 1,406 s each on 16 vCPUs (AMD EPYC, Intel Xeon).", "HSE06+D3(BJ) single point of a cluster on its slab, with the search for lower states, in the DFT code, 2 runs (114 atoms): 410 to 505 s each on one H100.", "r²SCAN+rVV10 single points of a cluster lifted off its slab, with the search for lower states, in the DFT code, 2 runs (6 atoms): 1,200 to 1,270 s each on 8 vCPUs (Intel Xeon)."]}